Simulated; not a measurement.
{"title": "P dissolved in VSi₂, between its sites and at its vacancies", "series": ["Light impurities in VSi₂, at Si vacancies", "Light impurities in VSi₂, at V vacancies", "Light impurities in VSi₂, between the sites", "P in silicides, at vacancies", "P in silicides, between the sites"], "method": "Plane-wave PAW DFT in VASP 6.6.1, in a neutral periodic cell of the ideal crystal, of fixed size, with no spin–orbit coupling. The supercells have no spin, though PBEsol tested the guest's main structures for a moment. The learned potentials PET-MAD-S 1.6 and PET-OMat-S 1.0 proposed structures and shaped the optimiser's steps, and give none of the values. r²SCAN relaxed them with quicker settings: a coarse 2×2×2 k-mesh, a smearing of 0.2 eV, a cutoff of 400 eV, and softer PAW datasets, some with fewer semicore shells. Those also gave the guest's force constants, by central differences with the host held still. Its final energies are single points at 500 eV, with the recommended or harder datasets, on a 5×4×4 mesh in the coarse mesh's density (Harris's energy), extrapolated from a smearing of 0.1 eV to none. For those each structure was given any symmetry that it had within 0.1 Å, and stretched to those datasets' lattice, which was relaxed at 800 eV. r²SCAN+rVV10, PBEsol and RPBE gave single points at those structures on the coarse mesh, stretched to each one's own lattice (for r²SCAN+rVV10 only to first order, by the pressure), and take r²SCAN's correction for the mesh and its force constants. Each relaxed its own gases and elements.", "search": "Each potential relaxed the guest from starts all over the crystal and within 2.8 Å of each vacancy, and shook the lowest forms. Forms with a neighbour of another element in the vacancy, and the guest at that neighbour's site, were also sought. r²SCAN screened the unlike low ones by single points, and relaxed the likeliest. A lower form can be missed, and the guest meets no other defect or guest. Twenty random cases were searched again, harder and from another seed but with the same potentials. They gave no lower interstitial, and one trap that was 0.04 eV lower. ", "definitions": "A solution energy is that of putting one guest atom in the crystal, in the lowest form found, and is positive where that costs energy. It's static unless it has the zero-point energies, of the guest and the gas alone. At a vacancy the guest may take the empty site or lie beside it, and the removed atom joins its own pure element (diamond-cubic Si; body-centred cubic V), so those energies are lower in a crystal that is poor in that element, and the sites are not for one equilibrium. A binding energy is that gained when an interstitial guest meets a vacancy that is already there. A solubility is the guests per host atom in equilibrium with 1 bar of each named gas, for an ideal gas and guests that don't meet. Above about −2 it only says how far the guest's activity must fall for the solution to be dilute, and any compound that the guest forms with the host would cap it. Values at a temperature count the guest's own harmonic vibrations and its equivalent places, but not the host's vibrations, expansion, melting or changes of phase, which can be worth a decade or two. A relaxation volume is the defect's swelling of the crystal at a fixed shape: the rise in the cell's pressure times its volume, over the bulk modulus for an even scaling of the perfect crystal. A free crystal's can differ much where the crystal is anisotropic or its atoms shift under pressure, and a small one even in sign. The strain energy is roughly what the even swelling would release, and hasn't been taken off.", "known_errors": "We found no sound measurement for this sort of guest and host, so these values are unchecked. In tests, a still finer mesh moved solution and binding energies by up to 0.07 eV (6%) in eight cases, harder datasets at 600 eV by up to 0.04 eV (1%) in six, and a self-consistent density moved five solution energies by up to 0.03 eV (1%). Seventeen metals' vacancies were within 3% of a second program's. The fine mesh's own correction can be 0.6 eV (20 to 60%), so the other methods, which borrow it, aren't wholly independent. The cell's size wasn't tested. Relaxation volumes come from the coarse mesh, and were up to 12% off for five interstitials, and probably about 20% for copper's vacancy, though one doubtful test gave 50%.", "host": {"name": "VSi₂", "structure": "CrSi₂ type", "space_group": "P6_222 (180)", "r²SCAN lattice constants, Å": [4.532, 4.532, 6.327], "r²SCAN bulk modulus, under a uniform stretch with no relaxation, GPa": 189, "supercell": "162 sites, about 13 Å or more from their images", "formation energy, eV per atom": {"r²SCAN": -0.46, "r²SCAN+rVV10": -0.49, "PBEsol": -0.59, "RPBE": -0.45}, "r²SCAN mean Bader charges, e": {"V": 0.86, "Si": -0.43}}, "forms": {"as an interstitial": {"solution energy, eV": {"from P₂ gas": {"static": {"r²SCAN": 3.07, "r²SCAN+rVV10": 2.92, "PBEsol": 2.74, "RPBE": 3.22}, "with zero-point energies": {"r²SCAN": 3.13, "r²SCAN+rVV10": 2.97, "PBEsol": 2.79, "RPBE": 3.27}}, "from PH₃, leaving H₂": {"static": {"r²SCAN": 4.05, "r²SCAN+rVV10": 3.9, "PBEsol": 3.81, "RPBE": 4.02}, "with zero-point energies": {"r²SCAN": 3.89, "r²SCAN+rVV10": 3.74, "PBEsol": 3.65, "RPBE": 3.87}}}, "agreement": "r²SCAN, r²SCAN+rVV10, PBEsol and RPBE put the static solution energy from P₂ gas from 2.74 to 3.22 eV, a spread of 16% of r²SCAN's value.", "log₁₀ of the solubility in this form": {"under P₂": {"100 °C": {"r²SCAN": -47.5, "r²SCAN+rVV10": -45.4, "PBEsol": -43.0, "RPBE": -49.5}, "400 °C": {"r²SCAN": -28.8, "r²SCAN+rVV10": -27.6, "PBEsol": -26.3, "RPBE": -29.9}, "800 °C": {"r²SCAN": -20.1, "r²SCAN+rVV10": -19.3, "PBEsol": -18.5, "RPBE": -20.8}}, "under PH₃ and H₂": {"100 °C": {"r²SCAN": -53.8, "r²SCAN+rVV10": -51.8, "PBEsol": -50.7, "RPBE": -53.7}, "400 °C": {"r²SCAN": -29.9, "r²SCAN+rVV10": -28.7, "PBEsol": -28.1, "RPBE": -29.8}, "800 °C": {"r²SCAN": -18.6, "r²SCAN+rVV10": -17.9, "PBEsol": -17.5, "RPBE": -18.6}}}, "r²SCAN's lowest form": {"form": "The guest lies 1.66 Å from the nearest site, which is one of Si.", "guest's nearest atoms' distances, Å": {"Si": [2.16, 2.16, 2.16, 2.16], "V": [2.49, 2.49, 2.49, 2.49]}, "guest's Bader charge, e": -2.35, "guest's Bader volume, Å³": 17.5, "quanta of the guest's vibrations, meV": [50, 54, 56], "relaxation volume, Å³": 18.0, "strain energy of the fixed cell, eV": 0.09, "atoms around the guest (x y z from it, Å)": "Si 1.55 0.66 -1.34; Si -0.21 1.67 1.34; Si 0.21 -1.67 1.34; Si -1.55 -0.66 -1.34; V 2.25 -0.04 1.06; V -2.25 0.04 1.06; V -1.16 1.93 -1.06; V 1.16 -1.93 -1.06; Si -1.14 0.60 3.23; Si -1.09 0.69 -3.23; Si 1.14 -0.60 3.23; Si 1.09 -0.69 -3.23"}}, "at the Si vacancy": {"lone vacancy's formation energy, eV": {"r²SCAN": 2.22, "r²SCAN+rVV10": 2.34, "PBEsol": 2.53, "RPBE": 2.09}, "solution energy, with the making of the vacancy, eV": {"from P₂ gas": {"static": {"r²SCAN": -1.04, "r²SCAN+rVV10": -1.22, "PBEsol": -1.27, "RPBE": -0.68}, "with zero-point energies": {"r²SCAN": -1.01, "r²SCAN+rVV10": -1.19, "PBEsol": -1.23, "RPBE": -0.65}}, "from PH₃, leaving H₂": {"static": {"r²SCAN": -0.07, "r²SCAN+rVV10": -0.24, "PBEsol": -0.19, "RPBE": 0.13}, "with zero-point energies": {"r²SCAN": -0.25, "r²SCAN+rVV10": -0.43, "PBEsol": -0.37, "RPBE": -0.05}}}, "binding energy, eV": {"static": {"r²SCAN": 6.34, "r²SCAN+rVV10": 6.48, "PBEsol": 6.53, "RPBE": 5.98}, "with zero-point energies": {"r²SCAN": 6.36, "r²SCAN+rVV10": 6.5, "PBEsol": 6.56, "RPBE": 6.01}}, "agreement": "r²SCAN, r²SCAN+rVV10, PBEsol and RPBE put the static binding energy from 5.98 to 6.53 eV, a spread of 9% of r²SCAN's value.", "log₁₀ of the vacancies per host atom that would trap half of the guests": {"100 °C": {"r²SCAN": -86.6, "r²SCAN+rVV10": -88.5, "PBEsol": -89.3, "RPBE": -81.8}, "400 °C": {"r²SCAN": -48.4, "r²SCAN+rVV10": -49.5, "PBEsol": -49.9, "RPBE": -45.8}, "800 °C": {"r²SCAN": -30.7, "r²SCAN+rVV10": -31.4, "PBEsol": -31.6, "RPBE": -29.1}}, "in r²SCAN": {"form": "The guest is on a site of Si, 0.04 Å from its centre.", "guest's nearest atoms' distances, Å": {"V": [2.45, 2.45, 2.55, 2.55, 2.65], "Si": [2.48, 2.48, 2.54, 2.71, 2.71, 3.05, 3.05, 3.18, 3.18]}, "guest's Bader charge, e": -1.1, "guest's Bader volume, Å³": 15.6, "quanta of the guest's vibrations, meV": [35, 36, 40], "relaxation volume, Å³": -1.1, "strain energy of the fixed cell, eV": 0.0, "atoms around the guest (x y z from it, Å)": "V 1.18 -0.61 2.06; V 0.06 1.32 -2.06; Si -1.08 0.66 2.13; Si 0.03 -1.27 -2.13; Si -2.20 -1.27 0.00; V -2.18 1.33 0.00; V 0.06 -2.55 0.00; V 2.29 1.32 0.00; Si 0.09 2.71 0.01; Si 2.39 -1.27 -0.01; Si -2.19 0.01 -2.12; Si -1.09 -1.91 2.12; Si 2.37 0.01 -2.12; Si 1.20 2.05 2.12"}}, "at the V vacancy": {"lone vacancy's formation energy, eV": {"r²SCAN": 3.3, "r²SCAN+rVV10": 3.36, "PBEsol": 3.22, "RPBE": 3.01}, "solution energy, with the making of the vacancy, eV": {"from P₂ gas": {"static": {"r²SCAN": 3.45, "r²SCAN+rVV10": 3.25, "PBEsol": 2.66, "RPBE": 3.32}, "with zero-point energies": {"r²SCAN": 3.49, "r²SCAN+rVV10": 3.29, "PBEsol": 2.7, "RPBE": 3.36}}, "from PH₃, leaving H₂": {"static": {"r²SCAN": 4.43, "r²SCAN+rVV10": 4.23, "PBEsol": 3.74, "RPBE": 4.13}, "with zero-point energies": {"r²SCAN": 4.25, "r²SCAN+rVV10": 4.05, "PBEsol": 3.56, "RPBE": 3.96}}}, "binding energy, eV": {"static": {"r²SCAN": 2.91, "r²SCAN+rVV10": 3.03, "PBEsol": 3.29, "RPBE": 2.9}, "with zero-point energies": {"r²SCAN": 2.93, "r²SCAN+rVV10": 3.05, "PBEsol": 3.31, "RPBE": 2.92}}, "agreement": "r²SCAN, r²SCAN+rVV10, PBEsol and RPBE put the static binding energy from 2.90 to 3.29 eV, a spread of 13% of r²SCAN's value.", "log₁₀ of the vacancies per host atom that would trap half of the guests": {"100 °C": {"r²SCAN": -40.5, "r²SCAN+rVV10": -42.1, "PBEsol": -45.7, "RPBE": -40.3}, "400 °C": {"r²SCAN": -22.9, "r²SCAN+rVV10": -23.8, "PBEsol": -25.8, "RPBE": -22.8}, "800 °C": {"r²SCAN": -14.8, "r²SCAN+rVV10": -15.3, "PBEsol": -16.6, "RPBE": -14.7}}, "in r²SCAN": {"form": "The guest is on a site of Si, 0.26 Å from its centre. An atom of Si (2.4 Å from the guest) stands on a site of V.", "guest's nearest atoms' distances, Å": {"Si": [2.36, 2.41, 2.46, 2.46, 2.86, 2.86, 2.92, 2.92], "V": [2.47, 2.47, 2.47, 2.47]}, "guest's Bader charge, e": -1.24, "guest's Bader volume, Å³": 15.2, "quanta of the guest's vibrations, meV": [38, 39, 47], "relaxation volume, Å³": 2.8, "strain energy of the fixed cell, eV": 0.0, "atoms around the guest (x y z from it, Å)": "Si 0.00 -2.36 0.00; Si 0.00 2.41 0.00; Si -1.14 0.39 -2.15; Si 1.14 0.39 2.15; V -1.06 -0.94 2.02; V 1.06 -0.94 -2.02; V -2.24 1.03 0.00; V 2.24 1.03 0.00; Si -2.38 -1.59 0.00; Si 2.38 -1.59 0.00; Si -1.10 1.68 2.12; Si 1.10 1.68 -2.12; Si -1.18 -2.30 -2.17; Si 1.18 -2.30 2.17"}}}, "run_times": ["a perfect crystal, relaxed in r²SCAN in VASP, 4 runs (1 to 9 atoms): 64 to 695 s each on 32 vCPUs (AMD EPYC, Intel Xeon).", "a perfect crystal, relaxed in PBEsol in VASP, 3 runs (1 to 9 atoms): 35 to 189 s each on 32 vCPUs (AMD EPYC, Intel Xeon).", "a perfect crystal, relaxed in RPBE in VASP, 3 runs (1 to 9 atoms): 33 to 356 s each on 32 vCPUs (AMD EPYC, Intel Xeon).", "a perfect crystal, relaxed in r²SCAN+rVV10 in VASP, 3 runs (1 to 9 atoms): 77 to 387 s each on 32 vCPUs (AMD EPYC).", "a reference gas, relaxed in r²SCAN in VASP, with its vibrations, 3 runs (2 to 4 atoms): 186 to 377 s each on 16 vCPUs (AMD EPYC).", "a reference gas, relaxed in PBEsol in VASP, with its vibrations, 3 runs (2 to 4 atoms): 65 to 195 s each on 16 vCPUs (AMD EPYC, Intel Xeon).", "a reference gas, relaxed in RPBE in VASP, with its vibrations, 3 runs (2 to 4 atoms): 90 to 153 s each on 16 vCPUs (AMD EPYC).", "a reference gas, relaxed in r²SCAN+rVV10 in VASP, with its vibrations, 3 runs (2 to 4 atoms): 446 to 859 s each on 16 vCPUs (AMD EPYC).", "single points in r²SCAN and r²SCAN+rVV10 in VASP, with Bader charges by critic2, and r²SCAN's levels on the fine mesh, 12 runs (161 to 163 atoms): 5,026 to 11,110 s each on 32 vCPUs (AMD EPYC, Intel Xeon).", "a PBEsol single point in VASP, on the coarse mesh, 12 runs (161 to 163 atoms): 1,134 to 1,842 s each on 16 vCPUs (AMD EPYC, Intel Xeon).", "a RPBE single point in VASP, on the coarse mesh, 12 runs (161 to 163 atoms): 1,265 to 2,322 s each on 16 vCPUs (AMD EPYC, Intel Xeon).", "a search for forms and paths with the learned potential PET-MAD-S 1.6, which only proposes structures (163 atoms): 1,460 s on 8 vCPUs (AMD EPYC).", "a search for forms and paths with the learned potential PET-OMat-S 1.0, which only proposes structures (163 atoms): 703 s on 8 vCPUs (Intel Xeon).", "the choice of the next runs, with any further paths from the learned potential PET-MAD-S 1.6, 17 runs: 2 to 350 s each on 4 vCPUs (AMD EPYC, Intel Xeon).", "a r²SCAN single point in VASP, to screen a proposed structure, 63 runs (161 to 163 atoms): 926 to 2,887 s each on 16 vCPUs (AMD EPYC, Intel Xeon).", "a r²SCAN relaxation in VASP, with the guest's force constants, 13 runs (162 to 163 atoms): 2,403 to 6,438 s each on 32 vCPUs (AMD EPYC, Intel Xeon).", "a r²SCAN search for a saddle in VASP, with the guest's force constants and a descent to its ends, 11 runs (163 atoms): 2,752 to 9,636 s each on 32 vCPUs (AMD EPYC, Intel Xeon).", "a r²SCAN search for a saddle in VASP, from an elastic band, with the guest's force constants and a descent to its ends (163 atoms): 20,496 s on 32 vCPUs (AMD EPYC).", "PBEsol single points in VASP, with and without spin, 4 runs (162 to 163 atoms): 2,827 to 4,444 s each on 16 vCPUs (AMD EPYC, Intel Xeon).", "a search for single sites' forms with the learned potential PET-MAD-S 1.6, which only proposes structures, 2 runs (161 atoms): 650 to 816 s each on 4 vCPUs (AMD EPYC).", "a search for single sites' forms with the learned potential PET-OMat-S 1.0, which only proposes structures, 2 runs (161 atoms): 433 to 639 s each on 4 vCPUs (AMD EPYC).", "a r²SCAN relaxation in VASP, 2 runs (161 atoms): 1,402 to 1,714 s each on 32 vCPUs (AMD EPYC, Intel Xeon).", "a search for the guest's forms at a vacancy with the learned potential PET-MAD-S 1.6, which only proposes structures, 4 runs (162 atoms): 289 to 564 s each on 8 vCPUs (AMD EPYC, Intel Xeon).", "a search for the guest's forms at a vacancy with the learned potential PET-OMat-S 1.0, which only proposes structures, 2 runs (162 atoms): 154 to 257 s each on 8 vCPUs (AMD EPYC)."]}